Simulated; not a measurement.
{"property": "segregation of a dopant, solute or vacancy to a planar fault", "host": "InP", "host_structure": "zinc-blende", "fault": "intrinsic stacking fault on (1 1 1)", "guest": "Ga on a site of In, neutral", "series": ["Guests on sites of In at the intrinsic stacking fault on (1 1 1) in zinc-blende InP"], "definition": "A segregation energy is that of the cell with the guest at a site, less that with it at the reference, 13.3 Å from the fault's middle. A negative one means that the fault binds the guest. The record is for this charge alone, which needn't be the stable one.", "method": "r²SCAN in VASP 6.6.1, with plane waves and PAW, in a fixed periodic cell of 192 sites, in which the faults lie 27 Å apart and the guest 14.6 Å from its images. The learned potential PET-MAD, which knows no charge, relaxed 20 starts, with the guest or its neighbours pushed off each site. r²SCAN relaxed every atom, from each ideal site, shaken and without symmetry. It took the PAW files P, In and Ga_d, and our own optimiser moved the atoms. Any Bader charges are critic2's, on VASP's grid, and any moments are within the PAW spheres. The plane waves had a cutoff of 350 eV, with Gaussian smearing of 0.01 eV, and energies are taken to zero width. The k-mesh was 2×2×1, shifted off Γ. Each final structure was run with and without spin, unless it had closed shells and a gap of over 0.4 eV, and the lower state kept. HSE06 and PBEsol repeated the main sites as single points on r²SCAN's structures, at 350 and 350 eV. The structures were scaled by 0.998 for PBEsol, which brings the pure host to that functional's own volume. HSE06 began from r²SCAN's spin, at the one k-point (¼, ¼, ¼) and with a coarser grid for the orbitals, and its energies add r²SCAN's change from those to its own mesh and grid. There is no spin–orbit coupling, and no vibration or temperature. Neighbours are listed out to 3.14 Å, or to 1.22 times the nearest one's distance if that is more. The clean fault's and the perfect crystal's values are from smaller cells, with their own meshes and cutoffs.", "known_errors": "No segregation energy has been checked against a measurement. Wider or longer cells moved ten guests' energies by 0.003 eV (3%) on average, and at most by 0.019. A search with about three times the starts, and harder shakes, changed one of 32 cases drawn at random by over 0.01 eV: an interstitial H, by 0.08. None of those guests had a lone pair. Any checks and tests that are quoted were made in another program, our DFT code, on like cells. On 33 cases in semiconductors, the two programs' segregation energies differed on average by 0.005 eV (2%) in r²SCAN and 0.004 (2%) in HSE06, and at most by 0.04 of 1.5 eV.", "segregation_energy_on_the_site_nearest_the_fault's_middle_eV": {"r2SCAN": 0.021, "HSE06": 0.016, "PBEsol": 0.018}, "agreement": "The methods agree on the sign. They span 0.005, or 27% of their mean size.", "lowest_site_near_the_fault": {"height_ang": 3.87, "segregation_energy_eV": {"r2SCAN": 0.001, "HSE06": 0.0, "PBEsol": 0.0}}, "sites": [{"height_ang": 0.43, "segregation_energy_eV": {"r2SCAN": 0.021, "HSE06": 0.016, "PBEsol": 0.018}, "r2SCAN": {"without_the_guest": {"stacking": "hexagonal", "neighbours_ang": "3 P at 2.576, 1 P at 2.581"}, "neighbours_ang": "3 P at 2.407, 1 P at 2.414", "move_off_the_site_ang": 0.0, "bader_charge_e": 0.9, "gap_on_a_mesh_that_misses_the_band_edges_eV": 1.81}}, {"height_ang": -3.01, "segregation_energy_eV": {"r2SCAN": 0.021, "HSE06": 0.016, "PBEsol": 0.019}, "r2SCAN": {"without_the_guest": {"stacking": "hexagonal", "neighbours_ang": "3 P at 2.576, 1 P at 2.581"}, "neighbours_ang": "3 P at 2.410, 1 P at 2.419", "move_off_the_site_ang": 0.0, "bader_charge_e": 0.9, "gap_on_a_mesh_that_misses_the_band_edges_eV": 1.81}}, {"height_ang": 3.87, "segregation_energy_eV": {"r2SCAN": 0.001, "HSE06": 0.0, "PBEsol": 0.0}, "r2SCAN": {"without_the_guest": {"stacking": "cubic", "neighbours_ang": "4 P at 2.574"}, "neighbours_ang": "4 P at 2.407", "move_off_the_site_ang": 0.0, "bader_charge_e": 0.9, "gap_on_a_mesh_that_misses_the_band_edges_eV": 1.81}}, {"height_ang": 10.73, "segregation_energy_eV": {"r2SCAN": 0.0}, "r2SCAN": {"without_the_guest": {"stacking": "cubic", "neighbours_ang": "4 P at 2.575"}, "neighbours_ang": "4 P at 2.407", "move_off_the_site_ang": 0.0, "bader_charge_e": 0.9, "gap_on_a_mesh_that_misses_the_band_edges_eV": 1.8}}, {"height_ang": -13.32, "role": "the reference", "stands_at_eV": 0.0, "r2SCAN": {"without_the_guest": {"stacking": "cubic", "neighbours_ang": "4 P at 2.575"}, "neighbours_ang": "4 P at 2.407", "move_off_the_site_ang": 0.01, "bader_charge_e": 0.9, "gap_on_a_mesh_that_misses_the_band_edges_eV": 1.8}}], "change_in_the_fault's_energy_for_each_percent_of_those_sites_mJ_per_m2": {"about": "It's an estimate for dilute guests spread at random, with no segregation. One part sums the energies on the 3 atomic planes of In nearest the fault, and is uncertain by about 0.2, from the reference alone. The other is from the fault's own stress, as each per cent changes the lattice by −0.086%, taken as alike along all axes.", "r2SCAN": 0.2, "its_parts": {"from_the_sites": 0.5, "from_the_lattice": -0.3}}, "relaxation_volume_at_the_reference_from_the_cell's_pressure_r2SCAN_ang3": -13.5, "clean_fault_r2SCAN": {"energy_mJ_per_m2": 17.8, "expansion_along_the_normal_ang": 0.016, "volume_for_each_site_ang3": 26.3}, "perfect_crystal_r2SCAN": {"space_group": "F-43m (216)", "unstrained_cell_to_which_the_indices_refer": {"a_ang": 5.946, "b_ang": 5.946, "c_ang": 5.946, "alpha": 90.0, "beta": 90.0, "gamma": 90.0}, "bulk_modulus_at_fixed_shape_and_sites_GPa": 70, "unstrained_gap_on_its_own_denser_mesh_eV": 0.94}, "structures_r2SCAN": {"about": "The atoms are those nearest the guest, in Å from it, with z along the fault's normal.", "cell_ang": [[12.614, -7.283, 0.0], [0.0, 14.566, 0.0], [0.0, 0.0, 27.482]], "at_a_height_of_0.43_ang": ["Ga 0.000 0.000 0.000", "P -1.966 -1.135 -0.803", "P 1.965 -1.135 -0.803", "P 0.000 2.270 -0.804", "P -0.001 -0.001 2.414", "In 2.083 3.596 0.002", "In 4.156 0.006 0.002", "In -2.073 -3.603 0.002", "In 2.072 -3.603 0.002", "In 0.000 2.398 3.395", "In 2.077 -1.199 3.396", "In -4.157 0.007 0.002", "In -2.084 3.596 0.002", "In -2.075 -1.198 -3.398", "In -2.078 -1.200 3.396", "In 2.076 -1.198 -3.398", "In 0.000 2.397 -3.398", "P 0.000 0.000 -4.321"], "at_the_reference": ["Ga 0.000 0.000 0.000", "P -0.001 0.000 2.405", "P 1.965 1.135 -0.805", "P -0.001 -2.270 -0.804", "P -1.966 1.134 -0.805", "In -2.079 -1.200 3.383", "In 2.078 -1.200 3.383", "In 0.000 2.399 3.383", "In 2.075 1.198 -3.394", "In -0.001 -2.396 -3.394", "In -2.076 1.198 -3.394", "In 4.156 -0.003 -0.005", "In 2.075 3.602 -0.005", "In 2.081 -3.599 -0.005", "In -2.077 3.601 -0.005", "In -2.082 -3.599 -0.005", "In -4.158 -0.003 -0.005"]}, "run_times": ["r²SCAN relaxation of the perfect crystal, in VASP (2 atoms): 128 s on 16 vCPUs (AMD EPYC).", "r²SCAN relaxation of a fault, with single points of it and of the perfect crystal, in VASP (16 atoms): 157 s on 32 vCPUs (AMD EPYC).", "a search of a guest's sites and forms on the learned potential PET-MAD (192 atoms): 93 s on 16 vCPUs (AMD EPYC).", "r²SCAN runs of the wide cell without a guest, in VASP, 2 runs (192 atoms): 691 to 2,124 s each on 32 vCPUs (AMD EPYC).", "r²SCAN relaxation and single point of a guest at one site, in VASP, 5 runs (192 atoms): 2,848 to 5,069 s each on 32 vCPUs (AMD EPYC).", "HSE06 single points on r²SCAN's structures, in VASP, 4 runs (192 atoms): 2,294 to 4,229 s each on 32 vCPUs (AMD EPYC, Intel Xeon).", "PBEsol search for the perfect crystal's volume, in VASP (2 atoms): 20 s on 16 vCPUs (AMD EPYC).", "PBEsol single points on r²SCAN's structures, in VASP, 4 runs (192 atoms): 243 to 317 s each on 32 vCPUs (AMD EPYC, Intel Xeon)."]}